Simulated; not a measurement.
{"reaction": "Pt(CH3O)(CH3)(cod) + CH3OH → Pt(CH3O)2(cod) + CH4", "what": "Protolysis in the gas: the CH3O of CH3OH takes the place of CH3 on Pt, and that leaves with its H.", "abbreviations": {"cod": "1,5-cyclooctadiene, C8H12"}, "about": "One reaction of two uncharged molecules in the gas. The first is a precursor for atomic layer or chemical vapour deposition, a fragment of one or the product of its earlier exchanges, and the other a co-reactant, etchant, by-product or radical that it may meet. Such reactions run where doses overlap, and are only analogues of those on a surface. The reaction was listed by rule, so the same pair may react faster in another way, and its molecules may never have been made. Each is taken as a monomer, though some, such as BH3 and many of Al's, dimerise. Formulas show which atoms are joined, and no multiple bonds.", "method": {"program": "PySCF 2.15.1, in Gaussian basis sets with density fitting. Elements beyond Kr have scalar-relativistic core potentials, and lighter ones no relativity.", "search": "The learned potential OrbMol-v2 searched each molecule's shapes, conformers and spins. It sought the path from random guesses with the bonds half made, and by drawing the free molecules together, and followed each saddle down on both sides. Isomers of one complex are taken to interconvert freely.", "structures": "The lowest few forms of each molecule and the lowest path's saddles were relaxed in ωB97X-D3(BJ), in def2-TZVP with def2-SVP on C and H. So were that path's intermediates, and the reactants' complex and the deepest one where the potential binds them by over 34 kJ/mol, in one whole spin. That functional also gave the harmonic vibrations (by finite differences), the dipoles, the Mayer bond orders and the Hirshfeld charges, whose free atoms are spherical, spin-restricted Hartree–Fock ones.", "energies": "Single points on those structures in def2-TZVPD, with no counterpoise correction. ωB97M-V is the main method, and each molecule has the spin that is lowest in it. Open shells are unrestricted, and so is a singlet saddle, pair's complex or molecule with a partly filled d shell, where ωB97X-D3(BJ) finds that lower. Those states were tested for stability only in that functional, from which the others start. The d⁰ molecules of Cr, Ru and Os were tested too, unless a doubt says otherwise, but are taken as open shells only where all four functionals prefer that by 8 kJ/mol or more, since exact exchange favours it. Other singlet molecules are restricted and untested. r²SCAN has no exact exchange, and usually puts barriers too low. Spin–orbit coupling is left out, but for the levels of free O, OH and halogen atoms, which are from separate first-order PBE0 runs in our DFT code.", "thermal_terms": "Ideal gases at 1 bar, of rigid rotors with unscaled harmonic vibrations, each in one conformer. The entropy of modes under about 100 cm⁻¹ is damped by Grimme's formula. All the methods share these terms.", "rates": "Transition-state theory from the free reactants over each saddle, with Eckart's tunnelling. That is in series with their meeting, as hard spheres 5 Å across, and with the products' parting, by detailed balance with such a meeting (or for a single product, with its falling apart at kT/h). They're forward rates, in the limit of high pressure, with any complex in a steady state. An error of 10 kJ/mol changes one eightfold at 300 °C. The shared entropies' error can be tenfold too, and isn't in the spread."}, "known_errors": ["Against measurements on small molecules, ωB97M-V missed three of our five marks. Its reaction enthalpies are off by 7 kJ/mol on average (8%) in 27 cases with no transition metal, which passed, and by 20 (24%) in 14 with one, which missed. Its 16 rates of abstraction are off threefold on average, which passed. Its 12 other rates are off twentyfold, and their changes between like cases by 106%, which missed. The worst are its only two of transition metals: Ti(NMe2)4 with NH3 is ten million times too slow, for no known reason, and Fe(CO)4 with H2, which changes spin, 20,000 times too fast. Its 20 activation energies are off by 7 kJ/mol (42%), which missed. In that order CCSD(T), which lacks that Ti case, is off by 6%, 16%, elevenfold, eightfold and 21%. Four more cases have no calculated rate. Nearly all the rates are of silanes and germanes, and none is of Mo, W, Ru, Rh or Ir, nor of an exchange between centres, a silylation, an addition to an oxo or a transfer of O.", "In 47 random cases with a rate, most of them small, a separate search from other random starts gave one over ten times higher in 1 (2%), by 300,000 times, and over ten times lower in 2.", "DFT refines only the potential's lowest saddle for a stage, unless that fails. "], "molecules": {"Pt(CH3O)(CH3)(cod)": {"spin": "singlet", "reacting_bonds": ["Pt–C 2.04 Å, order 0.94"], "charges_e": ["Pt +0.44"], "dipole_D": 4.0, "symmetry_number": 1}, "CH3OH": {"spin": "singlet", "reacting_bonds": ["H–O 0.96 Å, order 0.98"], "dipole_D": 1.78, "symmetry_number": 1}, "Pt(CH3O)2(cod)": {"spin": "singlet", "reacting_bonds": ["Pt–O 1.96 Å, order 0.72"], "charges_e": ["Pt +0.52"], "dipole_D": 5.54, "symmetry_number": 1}, "CH4": {"spin": "singlet", "reacting_bonds": ["H–C 1.10 Å, order 1.00"], "dipole_D": 0.0, "symmetry_number": 12}}, "reaction_enthalpy_at_298_K_kJ_mol": {"ωB97M-V": -6.1, "PBE0-D3(BJ)": -8.9, "r²SCAN-D4": -24.8, "range": "18.7 kJ/mol, 141% of their mean size", "signs": "agree"}, "of_which_zero_point_kJ_mol": -2.4, "reaction_entropy_at_298_K_J_mol_K": -33.0, "ωB97M-V_reaction_free_energy_at_1_bar_kJ_mol": {"100 °C": 6.3, "200 °C": 9.9, "300 °C": 13.5, "400 °C": 17.1}, "paths": [{"whole_spin": "singlet", "tries": 232, "path": "The lowest found. A lower one may exist.", "stages": [{"saddle_between": "the reactants' complex and the products' complex, by descents on the potential, whose saddle is like this one", "imaginary_mode_cm-1": "1421i", "enthalpy_over_the_free_reactants_at_298_K_kJ_mol": {"ωB97M-V": 159.9, "PW6B95-D3(BJ)": 159.1, "PBE0-D3(BJ)": 150.8, "r²SCAN-D4": 137.4, "range": "22.5 kJ/mol, 15% of their mean size", "signs": "agree"}, "of_which_zero_point_kJ_mol": -8.4, "entropy_at_298_K_J_mol_K": -178.8, "parting": ["Pt–C 2.44 Å, order 0.47", "H–O 1.25 Å, order 0.40"], "forming": ["Pt–O 2.26 Å, order 0.30", "H–C 1.38 Å, order 0.48"], "charge_on_the_first_reactants_atoms_e": 0.2, "structure_Å": "Pt 0.00 0.00 0.00; C -2.25 -0.25 0.92; H -3.13 -0.65 0.40; H -2.24 0.83 0.69; H -2.39 -0.35 2.01; C -2.00 -0.19 -2.17; H -2.11 -0.18 -3.27; H -2.46 -1.12 -1.79; H -2.60 0.66 -1.77; O -0.64 -0.08 -1.87; C 0.42 0.61 2.04; H -0.42 0.24 2.64; C 1.38 -0.33 1.66; H 1.18 -1.38 1.92; C 2.81 0.04 1.29; H 3.10 0.95 1.82; H 3.48 -0.75 1.66; C 2.99 0.20 -0.23; H 3.84 0.86 -0.46; H 3.22 -0.78 -0.67; C 1.73 0.70 -0.90; H 1.64 0.46 -1.96; C 0.93 1.80 -0.45; H 0.33 2.30 -1.23; C 1.28 2.64 0.77; H 2.37 2.69 0.88; H 0.95 3.68 0.60; C 0.61 2.11 2.05; H 1.17 2.42 2.95; H -0.39 2.56 2.14; C -0.76 -3.05 -0.68; H -0.14 -3.96 -0.55; H -1.81 -3.38 -0.73; H -0.50 -2.60 -1.65; O -0.55 -2.16 0.39; H -1.43 -1.32 0.63"}], "lowest_complexes_found": [{"what": "the reactants' complex", "enthalpy_over_the_free_reactants_at_298_K_kJ_mol": {"ωB97M-V": -43.1, "PW6B95-D3(BJ)": -38.9, "PBE0-D3(BJ)": -42.1, "r²SCAN-D4": -40.7, "range": "4.2 kJ/mol, 10% of their mean size", "signs": "agree"}, "entropy_at_298_K_J_mol_K": -154.8, "parting": ["Pt–C 2.04 Å, order 0.95", "H–O 0.98 Å, order 0.92"], "forming": ["Pt–O 3.69 Å, order 0.03", "H–C 4.10 Å, order 0.00"], "charge_on_the_first_reactants_atoms_e": 0.11}]}], "rates": {"°C": [100, 200, 300, 400], "log10_rate_constant_cm3_per_molecule_and_s": {"ωB97M-V": [-37.5, -32.9, -29.8, -27.6], "PBE0-D3(BJ)": [-36.2, -31.9, -29.0, -26.9], "r²SCAN-D4": [-34.3, -30.4, -27.8, -25.9], "range": [3.2, 2.5, 2.0, 1.7]}, "ωB97M-V_log10_chance_per_collision": [-28.1, -23.6, -20.5, -18.4], "ωB97M-V_limited_at_300_°C_by": "a saddle", "ωB97M-V_tunnelling_factor_at_the_highest_saddle": [5.4, 2.5, 1.8, 1.5]}, "doubts": ["Some of these results are doubtful; see the notes after them."], "notes_on_the_results": {"doubts": ["Pt(CH3O)2(cod) didn't converge in PW6B95-D3(BJ)."]}, "run_times": ["search over shapes, conformers and spins, with the learned potential OrbMol-v2, 2 runs (30 to 31 atoms): 147 to 218 s each on 16 vCPUs (AMD EPYC).", "ωB97X-D3(BJ) relaxations and vibrations, and single points in four functionals, in PySCF, 2 runs (30 to 31 atoms): 3,354 to 7,088 s each on 16 vCPUs (AMD EPYC).", "search over shapes, conformers and spins, with the learned potential OrbMol-v2, 2 runs (5 to 6 atoms): 9 to 12 s each on 4 vCPUs (AMD EPYC, Intel Xeon).", "ωB97X-D3(BJ) relaxations and vibrations, and single points in four functionals, in PySCF, 2 runs (5 to 6 atoms): 15 to 31 s each on 4 vCPUs (AMD EPYC).", "search for a reaction's path, with the learned potential OrbMol-v2, 2 runs (36 atoms): 2,830 to 3,147 s each on 16 vCPUs (AMD EPYC).", "ωB97X-D3(BJ) saddle search and vibrations, and single points in four functionals, in PySCF (36 atoms): 6,697 s on 16 vCPUs (Intel Xeon).", "ωB97X-D3(BJ) relaxation of a complex, its vibrations, and single points in four functionals, in PySCF (36 atoms): 9,013 s on 16 vCPUs (Intel Xeon)."]}